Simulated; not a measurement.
{"series": "Adsorption of NHx on 4H-SiC(0001), with one H on each top Si atom", "what_changes": "the number of H", "about": "These values are gathered from the members' own records, and the series may have further members that aren't given here. A pair of members is compared in the methods that have both. The methods disagree on it if two put it in opposite orders, each by more than any stated margin, and it's otherwise too close to tell if one is within that margin. Signs are counted likewise. A percentage is null where the mean size is within the margin. Agreement between methods doesn't show that they're right.", "quantities": [{"quantity": "adsorption energy, in eV", "methods_and_checks": ["Plane-wave PAW DFT, with one adsorbate in a periodic slab's cell. A learned potential proposed the poses, r²SCAN+rVV10 relaxed the best, and the other functionals took its lowest structure, which they relaxed again on metals and left as it was elsewhere, so another form may be lower in them. Each value is for the lowest structure found in which the adsorbate stays whole, counted from the clean slab and the free adsorbate, and is negative for binding. A member that reacted in every start, or in effect in its lowest structure, is missing. Reactions weren't searched for and no barrier was calculated, so a member with no remark on a lower product may be only metastable too. Members can also differ in their cell, as each one's coverage shows, and unlike surfaces in their slab's thickness and in how fully they're ended."], "members": [{"member": "N", "note": "1.0 per nm²; N bonded to the surface's Si at 1.75 Å, with 2 Si–C bonds of the slab opened; the search also met a lower product of a reaction, at -3.68 eV in r²SCAN+rVV10; its class is unchecked against measurements", "r²SCAN+rVV10": -1.83, "rev-vdW-DF2": -2.11, "RPBE-D3": -1.79, "HSE06-D3": -1.83, "ωB97M-V": -1.72}, {"member": "NH2", "note": "1.0 per nm²; no bond to the surface; the search also met a lower product of a reaction, at -1.29 eV in r²SCAN+rVV10; that product may have a partly filled band, so its energy may depend more than usual on the coverage; its class is unchecked against measurements; its own record has a doubt", "r²SCAN+rVV10": -0.12, "rev-vdW-DF2": -0.14, "RPBE-D3": -0.13, "HSE06-D3": -0.14, "ωB97M-V": -0.12}, {"member": "NH3", "note": "1.0 per nm²; no bond to the surface; its class is unchecked against measurements", "r²SCAN+rVV10": -0.1, "rev-vdW-DF2": -0.1, "RPBE-D3": -0.12, "HSE06-D3": -0.13, "ωB97M-V": -0.11}], "agreement": {"margin": 0.05, "all methods": {"on_each_member's_sign": {"agree": 3, "disagree": 0}, "on_each_pair's_order": {"agree": 2, "disagree": 0, "too_close_to_tell": 1}}, "rev-vdW-DF2 against r²SCAN+rVV10": {"on_each_member's_sign": {"agree": 3, "disagree": 0}, "on_each_pair's_order": {"agree": 2, "disagree": 0, "too_close_to_tell": 1}, "mean_difference": -0.1, "mean_absolute_difference_as_percent_of_the_mean_size": 14.6, "mean_absolute_difference_in_changes_between_members_as_percent_of_their_mean_size": 16.2}, "RPBE-D3 against r²SCAN+rVV10": {"on_each_member's_sign": {"agree": 3, "disagree": 0}, "on_each_pair's_order": {"agree": 2, "disagree": 0, "too_close_to_tell": 1}, "mean_difference": 0.00333, "mean_absolute_difference_as_percent_of_the_mean_size": 3.4, "mean_absolute_difference_in_changes_between_members_as_percent_of_their_mean_size": 3.5}, "HSE06-D3 against r²SCAN+rVV10": {"on_each_member's_sign": {"agree": 3, "disagree": 0}, "on_each_pair's_order": {"agree": 2, "disagree": 0, "too_close_to_tell": 1}, "mean_difference": -0.0167, "mean_absolute_difference_as_percent_of_the_mean_size": 2.4, "mean_absolute_difference_in_changes_between_members_as_percent_of_their_mean_size": 1.7}, "ωB97M-V against r²SCAN+rVV10": {"on_each_member's_sign": {"agree": 3, "disagree": 0}, "on_each_pair's_order": {"agree": 2, "disagree": 0, "too_close_to_tell": 1}, "mean_difference": 0.0333, "mean_absolute_difference_as_percent_of_the_mean_size": 5.9, "mean_absolute_difference_in_changes_between_members_as_percent_of_their_mean_size": 6.9}}}]}